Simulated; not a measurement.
{"formula": "V2Se3", "space_group": "P-1", "property": "effective masses", "method": {"name": "r²SCAN without spin–orbit coupling or phonons, as the bare bands' conductivity masses, averaged over each edge's carriers at 300 K", "program": "The DFT code and BoltzTraP2 26.3.1", "known_error": "Our tests don't cover masses that fail their checks, or that are from a gap under 0.1 eV."}, "notes": ["Carrier masses, by BoltzTraP2 on the DFT code's bands in r²SCAN without spin–orbit coupling, whose gap is 0.05 eV. They are averaged over the carriers in all of a band edge's valleys at 300 K, with one relaxation time. Below, k is in the reciprocal axes of the conventional cell. The figures in these notes are only a guide, and aren't given as values.", "The remaining notes are on the crystal's structure and ground state.", "r²SCAN can choose the wrong magnetic order, or give one to a crystal that really has none."], "caution": "Some of these results are doubtful; see the notes after them.", "values": {"electron_mass_mₑ": null, "hole_mass_mₑ": null}, "structure": {"cell": {"a": 6.916, "b": 7.253, "c": 8.651, "alpha": 90.57, "beta": 104.54, "gamma": 104.71}, "sites": [["V", "2i", 0.0155, 0.2458, 0.0314], ["V", "2i", 0.3016, 0.5485, 0.3259], ["V", "2i", 0.3208, 0.1095, 0.3156], ["V", "2i", 0.3368, 0.3237, 0.8214], ["Se", "2i", 0.033, 0.2515, 0.3186], ["Se", "2i", 0.0572, 0.7703, 0.2811], ["Se", "2i", 0.2738, 0.5675, 0.0252], ["Se", "2i", 0.2783, 0.0674, 0.0203], ["Se", "2i", 0.3884, 0.5906, 0.6355], ["Se", "2i", 0.4241, 0.1147, 0.6292]], "relaxed_in": "r²SCAN", "starting_structure": "a guess, made by putting other elements into another crystal's structure, and relaxing or resizing it with learned potentials"}, "ground_state": {"method": "r²SCAN", "program": "dft", "energy_above_hull_meV_per_atom": 4, "magnetic_order": "ferromagnetic"}, "notes_on_the_results": {"notes": ["Electrons, whose edge lies at a point near k = (0.21, 0.17, −0.59): 2.80 mₑ at 15° from [110], 4.74 at 12° from [011] and 8.18 at 17° from [1−11], with a harmonic mean of 4.34. Their density-of-states mass, that of one band with both spins which would hold as many carriers as all their valleys do, is 3.97 mₑ. At the edge's own wavevector, the next band of its spin lies 0.30 eV higher. Among the states within 0.1 eV of the edge, that vertical distance falls to about 0.12 eV. The other spin's edge lies about 0.59 eV higher.", "Holes, whose edge lies at a point near k = (−0.5, 0.44, 0.33): 2.91 mₑ at 17° from the normal to the bc plane, 5.91 at 21° from b and 9.31 at 17° from the normal to the ab plane, with a harmonic mean of 4.83. Their density-of-states mass, that of one band with both spins which would hold as many carriers as all their valleys do, is 3.89 mₑ. At the edge's own wavevector, the next band of its spin lies 0.22 eV lower. Among the states within 0.1 eV of the edge, that vertical distance falls to about 0.05 eV. The other spin's edge lies about 0.29 eV lower.", "With a gap under 0.1 eV the masses are unsure, since a slight error in the levels could close it, or change a light mass greatly.", "The remaining notes are on the crystal's structure and ground state.", "Calculated moments can open a gap as narrow as this crystal's in one that is really a metal, as r²SCAN's do in TaSe₂, though a real gap may also be wider."]}, "run_times": {"this_property": ["r²SCAN single point with band energies, 6 runs (20 atoms, 288 k-points, spin-polarised): from 96 s (bands at 2 k-points) to 3.4 min (bands at 277 k-points) on 16 vCPUs (AMD EPYC), summing to 16 min.", "BoltzTraP2, band interpolation and Boltzmann transport (20 atoms, 13 bands, 571 irreducible k-points): 6 s on 4 vCPUs (AMD EPYC).", "Together these used 4.3 vCPU-hours."]}}